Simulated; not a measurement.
{"film": "amorphous Ga–Zn oxide (Ga:Zn = 1:5)", "defect": "one added O", "series": "Added O atoms in amorphous Ga–Zn oxide (Ga:Zn = 1:5), from site to site", "method": "Plane-wave PAW DFT in our DFT code, at the one k-point (¼, ¼, ¼) and at the film's own fixed lattice. r²SCAN found the structures, with the middle of a smooth cutoff at 330 eV in the searches and then at 540 eV. HSE06, DD-PBE0 and HISS are single points at those structures, at 510 eV. DD-PBE0 has 1/ε∞ = 0.288 of exact exchange, by the film's calculated ε∞, and HISS is a double range-separated hybrid. An even number of electrons was relaxed without spin, and then tested for a lower magnetic state in r²SCAN, but in the hybrids only at a peroxide's saddles with a narrow gap. \"HSE06, relaxed\" is no single point, but has each structure converged again in HSE06. At each charge DFT relaxed starting structures about the site. Where a first round of those gave a form of the wanted sort, with an even number of electrons, a learned potential proposed more. The lowest form of that sort was taken, which needn't be the lowest in the cell. Where hops were searched, it then settled, step by step, into any lower minimum that it reaches with its charge kept, either over less than 0.2 eV or, if that minimum is no hop away, by a way no higher than its lowest hop. The film wasn't annealed about it. At −2 the added O is an oxide ion like the rest, and is taken to be the one that is left over when all O are matched to the perfect film's sites by the least movement. At 0 two O are bonded, as a peroxide. The first starts lay within about 3.5 Å of the chosen O, and were followed wherever they relaxed to. The charge −1, which has one hole within 4.2 Å of the added O, was searched from their forms. A single hole counts as trapped if two atoms have at least 0.45 of its spin in r²SCAN, by Hirshfeld's moments. r²SCAN tends to spread a hole, and to distort the film too little about it. It may find none where a hybrid would, and the hybrids' single points may bind one too weakly. That, or a missed form, would make the correlation energy U too low. So a hole was also relaxed in HSE06 directly, with the metals pushed back from one O near the defect, and the spin set there. It began from r²SCAN's lowest minimum, or from the form with no hole, and r²SCAN's starts may include its result. In \"HSE06, relaxed\", levels and comparisons between sites take the lower of the two forms, unless that hole went over 4.2 Å away. Where it's over 0.1 eV the lower, those comparisons leave out the other methods' values that involve this charge, as a film's means always do. They leave out those values in every method where HSE06's hole didn't stay at the defect, and r²SCAN's lies over 0.2 eV above one that spread or went elsewhere. A hop moves the defect by over 1.5 Å, or changes which anions are bonded to each other. It keeps its charge all the way, and in r²SCAN has a barrier back of at least 0.15 eV. Ways on which the charge leaves for a band weren't aimed at, and don't count. An oxide ion often moves by pushing on the next, so any O within 3 Å of it may make that move. But where the spare's own place moves no more than 1.5 Å, it's called a rearrangement, and isn't ranked among the ion's hops. A peroxide's paths were searched without spin, so a lower one on which its two holes part would be missed. A hop's barrier is r²SCAN's highest saddle over the start, with no zero-point energy or correction for images. Where it has several, those within 0.1 eV of that one were tested too, and some lower ones, as where its prefactor is large. So was every saddle at which a peroxide's bond is over 1.6 Å long, or shared with a third O, as the hybrids raise those. Its rate adds the waiting time over any of them that lengthens the wait by a quarter or more in some method. An untested one may still be the slowest. A rate is along that one way, and counts no time in any minimum but the start. A hop's end may fall further. A single hop may be undone, so these aren't the activation energies of diffusion. Climbing-image nudged elastic bands (NEBs) ran towards the likeliest neighbouring minima. A saddle was sought at each hump, and any that converged was relaxed down both sides, until saddles, or NEBs with no hump, joined the two ends, or a few rounds had run. The lowest hops found are given, with each sort of end in turn. Rates are from harmonic transition-state theory with quantum modes and no thermal expansion, times Skodje and Truhlar's tunnelling factor for a parabolic barrier. A prefactor is one saddle's rate divided by exp(−barrier/kT), so it includes the zero-point energy, which the barrier leaves out. Every method's rate has r²SCAN's prefactor, in which any other mode within 15 cm⁻¹ of zero counts as 15. The modes are the whole cell's, at the lower cutoff. Structures and charges are r²SCAN's. A way that was still unjoined after a few rounds of NEBs was dropped, unless those put it under every joined hop, in which case more were run. In, Ga and Zn count as bonded to O, F or N within 2.65, 2.35 and 2.5 Å, and to Cl within 0.35 more. Two anions are bonded within 2.1 Å, or 2.3 with Cl. A metal's count of O leaves out an added O₂. Its bond to O is broken or made if it passes that length by 0.15 Å on both sides.", "film's_making": "The film is modelled by 7 cubic, periodic and stoichiometric cells of 150 atoms, with no surface and no hydrogen of their own. A learned potential cooled each from a melt, at 30 K/ps from 1,900 to 700 K, at no pressure. Most compositions were cooled more slowly, but those like this one then tend to crystallise. 1 more of this film's cells was dropped for beginning to crystallise. r²SCAN relaxed the cells to zero pressure, though a cube keeps a shear stress of about 1 GPa, and aged them: it put a vacancy (neutral, and +2) or a proton at each O, or a hydride beside each metal atom, relaxed, undid that and relaxed again, and kept any form that was over 0.04 eV lower with no O–O or metal–metal bond. A wider search can still find lower ones. A sputtered or ALD film isn't made so, and its structure may differ.", "known_errors": "At 14 sites of seven such defects in two compositions, r²SCAN's search was repeated with about twice the starts and paths. Two, of F and Cl in an O's place, found lower starts and hadn't ended. Of the others' 14 lowest barriers, eight stayed within 0.05 eV, and six fell, by 3 to 23%, so a lower hop is often missed. Converged again in cells four times as large, in r²SCAN at the lower cutoff, 13 barriers moved by 0.06 eV (root mean square; 4% of their mean), and one of them by about 20%. Another, which moves 26 atoms, didn't converge there. At the same structures, 94 r²SCAN barriers, none of them O₂'s, differed in VASP by 0.05 eV (root mean square; 4% of their mean), and the oxide ion's by 9%. Against the RPA at the same structures, 131 barriers of F, Cl, N₂ and the oxide ion differed by 8% in r²SCAN, 4% in HSE06, 5% in DD-PBE0 and 14% in HISS (root mean squares, over their mean of 1.3 eV). But 31 of a peroxide were on average 5% under the RPA's in r²SCAN, and 28% over it in HSE06, 33% in DD-PBE0 and 55% in HISS. These defects' prefactors weren't tested, and nor was the harmonic approximation.", "lab_check": "We know of no measured barrier or rate that is surely this defect's, so these values are unchecked.", "cell": {"atoms": "Ga12 Zn60 O78", "side_Å": 12.46, "film's_density_g/cm³": 5.27}, "site": "cell 4, site 141, an O that was chosen at random, apart from its cell's others", "charges": [{"charge": "−2", "start": {"it_is": "an oxide ion", "its_anions": [{"atom": "O", "its_metals_(and_how_many_O_each_has)": "Zn at 1.94 Å (4 O), Zn at 2.02 Å (5 O), Zn at 2.04 Å (4 O), Zn at 2.10 Å (4 O)", "Bader_charge_e": -1.28}]}, "other_charges'_lowest_forms,_with_electrons_at_the_conduction_edge": {"0": {"away_Å": 2.0, "over_this_start,_with_that_move_but_no_barrier_eV": {"r²SCAN": 2.21, "HSE06": 2.67, "DD-PBE0": 3.53, "HISS": 3.34, "HSE06, relaxed": 2.7}}, "−1": {"away_Å": 0.6, "over_this_start,_with_that_move_but_no_barrier_eV": {"HSE06, relaxed": 1.82}}}, "search": "68 relaxations at neighbouring places, 70 NEBs and 69 saddles, some of which may be the same", "hops": [{"hop": "the spare oxide ion moves on", "the_spare's_place_moves,_whichever_O_takes_it,_by_Å": 2.0, "saddles_on_the_way": 3, "film's_change": {"furthest_move": "O by 2.00 Å", "move_over_0.5_Å": "16 O, 11 Zn and 2 Ga", "bonds_broken": "12 Zn–O", "bonds_made": "13 Zn–O"}, "saddle": {"its_unstable_mode_moves_most": "O", "moving_O's_metals": "Ga at 1.78 Å (4 O), Ga at 1.79 Å (4 O)", "atoms_within_3.5_Å_of_the_moving_O_xyz": "O 0.00 0.00 0.00; Ga -1.12 -0.83 1.12; Ga 1.33 1.19 0.12; O -2.47 -1.45 -0.01; O -0.63 -1.11 -2.58; O 0.62 2.81 -0.40; O 2.53 0.86 -1.21; Zn -1.09 2.41 -1.28; O 2.39 0.99 1.59; O -0.55 -2.62 1.49; O -1.68 0.00 2.64; Zn 1.06 -1.82 -2.34; Ga -2.22 -1.68 -1.82; Zn 1.00 -3.13 0.53; Zn 3.26 -0.72 -0.47; O 2.54 -2.07 0.86; O -2.51 2.41 -0.06", "imaginary_wavenumber_cm⁻¹": 70}, "end": {"it_is": "an oxide ion", "its_anions": [{"atom": "O", "its_metals_(and_how_many_O_each_has)": "Zn at 1.93 Å (4 O), Zn at 1.97 Å (4 O), Zn at 1.99 Å (4 O), Zn at 2.28 Å (4 O)", "Bader_charge_e": -1.26}]}, "end_over_the_start_eV": {"r²SCAN": 0.32, "HSE06": 0.34, "DD-PBE0": 0.32, "HISS": 0.26, "HSE06, relaxed": 0.35}, "barrier_eV": {"r²SCAN": 0.83, "HSE06": 0.92, "DD-PBE0": 0.92, "HISS": 0.88, "HSE06, relaxed": 0.93}, "barrier's_range_across_methods": {"eV": 0.1, "percent_of_their_mean": 11}, "zero-point_change_eV": 0.05, "other_saddles_that_slow_it": [{"over_r²SCAN's_highest_eV": {"r²SCAN": -0.09, "HSE06": -0.1, "DD-PBE0": -0.1, "HISS": -0.08}, "imaginary_wavenumber_cm⁻¹": 51, "zero-point_change_eV": 0.05, "prefactor_THz": {"100 °C": 0.22, "250 °C": 0.28, "400 °C": 0.32}}], "rates": {"100 °C": {"prefactor_THz": 0.42, "log10_of_the_rate_per_second": {"r²SCAN": 0.4, "HSE06": -0.9, "DD-PBE0": -0.8, "HISS": -0.3, "HSE06, relaxed": -0.9}, "range_in_decades": 1.3}, "250 °C": {"prefactor_THz": 0.55, "log10_of_the_rate_per_second": {"r²SCAN": 3.7, "HSE06": 2.8, "DD-PBE0": 2.8, "HISS": 3.2, "HSE06, relaxed": 2.7}, "range_in_decades": 0.9}, "400 °C": {"prefactor_THz": 0.63, "log10_of_the_rate_per_second": {"r²SCAN": 5.4, "HSE06": 4.8, "DD-PBE0": 4.8, "HISS": 5.0, "HSE06, relaxed": 4.7}, "range_in_decades": 0.7}}, "notes": ["Its rates count the other saddle given too, while the barrier and the prefactor beside them are those of r²SCAN's highest alone. A height over it is from single points at both saddles, as the search left them, with spin tested only at a narrow gap. Relaxed HSE06 takes HSE06's.", "Much of the cell rearranges on the way, so its barrier and prefactor may depend strongly on the cell's size."]}, {"hop": "the spare oxide ion moves on", "the_spare's_place_moves,_whichever_O_takes_it,_by_Å": 4.45, "saddles_on_the_way": 4, "film's_change": {"furthest_move": "O by 2.13 Å", "move_over_0.5_Å": "12 O, 2 Ga and 9 Zn", "bonds_broken": "2 Ga–O and 8 Zn–O", "bonds_made": "1 Ga–O and 7 Zn–O"}, "saddle": {"its_unstable_mode_moves_most": "O", "moving_O's_metals": "Zn at 1.90 Å (4 O), Zn at 1.94 Å (4 O), Zn at 1.96 Å (6 O)", "atoms_within_3.5_Å_of_the_moving_O_xyz": "O 0.00 0.00 0.00; Zn 0.89 0.81 -1.47; Zn -1.33 -0.58 1.28; Zn 1.23 0.55 1.42; O 2.51 0.92 -0.35; Zn 1.73 -2.11 -0.17; O -2.71 -0.47 -0.06; O -0.33 0.25 2.85; Zn -0.64 2.84 0.07; O 1.99 -1.51 1.62; O 0.54 2.69 1.52; O 1.79 -1.80 -2.10; O 0.05 2.87 -1.77", "imaginary_wavenumber_cm⁻¹": 147}, "end": {"it_is": "an oxide ion", "its_anions": [{"atom": "O", "its_metals_(and_how_many_O_each_has)": "Zn at 1.94 Å (4 O), Zn at 1.94 Å (4 O), Zn at 1.98 Å (4 O), Zn at 2.10 Å (6 O)", "Bader_charge_e": -1.28}]}, "end_over_the_start_eV": {"r²SCAN": 0.79, "HSE06": 0.76, "DD-PBE0": 0.72, "HISS": 0.67, "HSE06, relaxed": 0.76}, "barrier_eV": {"r²SCAN": 1.18, "HSE06": 1.15, "DD-PBE0": 1.1, "HISS": 1.01, "HSE06, relaxed": 1.16}, "barrier's_range_across_methods": {"eV": 0.17, "percent_of_their_mean": 15}, "zero-point_change_eV": 0.06, "other_saddles_that_slow_it": [{"over_r²SCAN's_highest_eV": {"r²SCAN": -0.24, "HSE06": -0.25, "DD-PBE0": -0.24, "HISS": -0.21}, "imaginary_wavenumber_cm⁻¹": 66, "zero-point_change_eV": 0.05, "prefactor_THz": {"100 °C": 0.22, "250 °C": 0.29, "400 °C": 0.32}}], "rates": {"100 °C": {"prefactor_THz": 3.9, "log10_of_the_rate_per_second": {"r²SCAN": -3.3, "HSE06": -2.9, "DD-PBE0": -2.3, "HISS": -1.0, "HSE06, relaxed": -3.0}, "range_in_decades": 2.3}, "250 °C": {"prefactor_THz": 5.4, "log10_of_the_rate_per_second": {"r²SCAN": 1.4, "HSE06": 1.6, "DD-PBE0": 2.1, "HISS": 3.0, "HSE06, relaxed": 1.6}, "range_in_decades": 1.6}, "400 °C": {"prefactor_THz": 6.3, "log10_of_the_rate_per_second": {"r²SCAN": 3.9, "HSE06": 4.1, "DD-PBE0": 4.4, "HISS": 5.1, "HSE06, relaxed": 4.0}, "range_in_decades": 1.2}}, "notes": ["Its rates count the other saddle given too, while the barrier and the prefactor beside them are those of r²SCAN's highest alone. A height over it is from single points at both saddles, as the search left them, with spin tested only at a narrow gap. Relaxed HSE06 takes HSE06's.", "Much of the cell rearranges on the way, so its barrier and prefactor may depend strongly on the cell's size."]}], "barriers_of_the_other_hops_that_were_found,_in_r²SCAN_at_the_lower_cutoff_eV": [1.35, 1.66, 1.71, 1.76, 2.02, 2.15], "notes": ["While its hops were searched, it settled 0.46 eV under the first search's lowest form, in r²SCAN, and they start from there."]}, {"charge": "0", "start": {"it_is": "a peroxide ion", "bonds": ["O–O at 1.523 Å"], "its_anions": [{"atom": "O", "its_metals_(and_how_many_O_each_has)": "Zn at 1.97 Å (4 O), Zn at 2.26 Å (4 O), Zn at 2.31 Å (4 O), Zn at 2.35 Å (6 O)", "Bader_charge_e": -0.74}, {"atom": "O", "its_metals_(and_how_many_O_each_has)": "Zn at 2.01 Å (4 O), Zn at 2.16 Å (6 O)", "Bader_charge_e": -0.68}]}, "other_charges'_lowest_forms,_with_electrons_at_the_conduction_edge": {"−1": {"away_Å": 2.1, "over_this_start,_with_that_move_but_no_barrier_eV": {"HSE06, relaxed": -0.88}}, "−2": {"away_Å": 2.0, "over_this_start,_with_that_move_but_no_barrier_eV": {"r²SCAN": -2.21, "HSE06": -2.67, "DD-PBE0": -3.53, "HISS": -3.34, "HSE06, relaxed": -2.7}}}, "search": "36 relaxations at neighbouring places, 20 NEBs and 24 saddles, some of which may be the same", "hops": [{"hop": "the O–O bond passes to another pair of O", "saddles_on_the_way": 2, "film's_change": {"furthest_move": "O by 3.06 Å", "move_over_0.5_Å": "2 O", "bonds_broken": "4 Zn–O", "bonds_made": "3 Zn–O"}, "saddle": {"its_unstable_mode_moves_most": "O", "moving_O's_metals": "Zn at 1.98 Å (5 O), Zn at 2.01 Å (6 O), Zn at 2.07 Å (5 O)", "atoms_within_3.5_Å_of_the_moving_O_xyz": "O 0.00 0.00 0.00; Zn -1.66 0.38 1.00; Zn 0.88 1.45 1.08; Zn 1.58 -1.25 -0.46; O -0.69 2.02 -0.37; O 1.66 -0.61 1.43; O 2.06 1.98 -0.52; O -0.62 1.38 2.50; Zn 0.66 2.19 -1.82; O -3.06 0.48 -0.30; O 1.75 -0.93 -2.48; O 0.98 -3.24 -0.59", "imaginary_wavenumber_cm⁻¹": 221}, "end": {"it_is": "a peroxide ion", "bonds": ["O–O at 1.514 Å"], "its_anions": [{"atom": "O", "its_metals_(and_how_many_O_each_has)": "Zn at 1.97 Å (4 O), Zn at 2.09 Å (4 O), Zn at 2.25 Å (5 O)", "Bader_charge_e": -0.75}, {"atom": "O", "its_metals_(and_how_many_O_each_has)": "Zn at 2.00 Å (5 O), Zn at 2.05 Å (5 O), Zn at 2.45 Å (5 O)", "Bader_charge_e": -0.7}]}, "end_over_the_start_eV": {"r²SCAN": 0.46, "HSE06": 0.44, "DD-PBE0": 0.41, "HISS": 0.34, "HSE06, relaxed": 0.44}, "barrier_eV": {"r²SCAN": 1.4, "HSE06": 1.91, "DD-PBE0": 1.95, "HISS": 2.02}, "barrier's_range_across_methods": {"eV": 0.62, "percent_of_their_mean": 34}, "zero-point_change_eV": -0.04, "rates": {"100 °C": {"prefactor_THz": 18.0, "log10_of_the_rate_per_second": {"r²SCAN": -5.6, "HSE06": -12.5, "DD-PBE0": -13.0, "HISS": -14.0}, "range_in_decades": 8.4}, "250 °C": {"prefactor_THz": 16.0, "log10_of_the_rate_per_second": {"r²SCAN": -0.3, "HSE06": -5.2, "DD-PBE0": -5.6, "HISS": -6.3}, "range_in_decades": 6.0}, "400 °C": {"prefactor_THz": 14.0, "log10_of_the_rate_per_second": {"r²SCAN": 2.7, "HSE06": -1.1, "DD-PBE0": -1.4, "HISS": -2.0}, "range_in_decades": 4.6}}, "notes": ["At the saddle, in r²SCAN, HSE06, DD-PBE0 and HISS, it's at least partly spin-polarised, though the structure was found without spin.", "At the saddle, relaxing in HSE06 led to another structure, with a move of 0.8 Å, so that has no value."]}], "notes": ["r²SCAN's search found a way at about 0.96 eV on which its charge or spin doesn't stay in place, and which isn't counted.", "The search also has a saddle that r²SCAN converged from a structure to which HSE06 had carried a higher one.", "In r²SCAN, HSE06, DD-PBE0, HISS and relaxed HSE06, another charge's lowest form lies under the top of every hop that was found, so it may sooner change its charge in a film that has free electrons. Doing so in place may take more."]}], "note_on_the_runs": "A run of rough relaxations has up to four, with the time of all and the steps of the longest.", "run_times": ["rough r²SCAN relaxations of a search, in our DFT code, 28 runs (151 atoms): 204 to 1,297 s each on 4 vCPUs (AMD EPYC, AMD EPYC 9755, Intel Xeon).", "rough r²SCAN bands, with their saddles and descents, in our DFT code, 90 runs (151 atoms): 120 to 4,641 s each on 4 vCPUs (AMD EPYC, AMD EPYC 9755, Intel Xeon).", "r²SCAN saddle search and single point, in our DFT code, 4 runs (151 atoms): 236 to 1,341 s each on 8 vCPUs (AMD EPYC, AMD EPYC 9755, Intel Xeon).", "single points in HSE06, DD-PBE0, HISS, with the search for lower states, in our DFT code, 6 runs (151 atoms): 34 to 186 s each on one H100.", "HSE06 saddle search and single point, in our DFT code, 4 runs (151 atoms): 29 to 241 s each on one H100.", "r²SCAN relaxation and single point, in our DFT code, 3 runs (151 atoms): 124 to 419 s each on 8 vCPUs (AMD EPYC, Intel Xeon).", "HSE06 relaxation and single point, in our DFT code, 3 runs (151 atoms): 19 to 30 s each on one H100.", "the whole cell's rough r²SCAN force constants, by finite differences, in our DFT code, 7 runs (151 atoms): 128 to 182 s each on one H100.", "a rough r²SCAN saddle and its descents, in our DFT code (151 atoms): 1,408 s on 4 vCPUs (Intel Xeon).", "single points in r²SCAN, HSE06, DD-PBE0, HISS, with the search for lower states, in our DFT code, 4 runs (151 atoms): 36 to 40 s each on one H100."]}